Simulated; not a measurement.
{"series": "Thermal ALD on Ru(10-11) from Ru(cymene)(chd)", "what_changes": "the co-reactant", "about": "These values are gathered from the members' own records, and the series may have further members that aren't given here. A pair of members is compared in the methods that have both. The methods disagree on it if two put it in opposite orders, each by more than any stated margin, and it's otherwise too close to tell if one is within that margin. Signs are counted likewise. A percentage is null where the mean size is within the margin. Agreement between methods doesn't show that they're right.", "quantities": [{"quantity": "the lowest temperature at which the film grows, limited or not, in K", "methods_and_checks": ["Our own mean-field simulations of thermal ALD on one face of the film, every 25 °C from 50 to 650 °C, with rate constants from plane-wave DFT: rev-vdW-DF2's structures and vibrations, and each functional's single points. Doses are 10 Pa of the precursor for 2 s and 100 Pa of each co-reactant for 10 s. optB88-vdW is close kin to rev-vdW-DF2, and RPBE has no dispersion, which can give a molecule a false barrier to landing. The model has only the film's own surface and buries free carbon only where a quantity says so, so it can miss the decomposition that ends a real window. It assumes that by-products never return, so that an uphill cycle can run, that a dose of Si or B limits itself, and that just one layer of a compound film can react in a cycle, and mixes freely. It also assumes that H and a co-reactant's own species don't crowd the precursor's, though in DFT's layers they do. Many windows rest on that, so a note gives rev-vdW-DF2's value with shared crowding where it differs. Each cycle has its own list of steps, whose choice can change a carbon-bearing precursor's growth hundreds of times, and decide whether there is any. A full layer can jam, since a step's products need their whole size in it, which can give a false lack of growth. Growth can be very sensitive to those sizes: making one residue 7% smaller cut one cycle's a hundredfold, and giving fragments that differ only in H their own sizes, in place of one, moved some onsets by over 200 K, in several functionals alike. Growth counts as the film's where it's near its composition, the precursor doesn't go on depositing with its residues, and no one foreign solid stays favoured, with over one atom a nm² of its foreign elements on the face, through all the doses (in unlimited growth, the precursor's) of the last cycle, or of most of the last ones where they swing. One usually is after some dose, so a real film may be impure. Growth doesn't count as self-limited where a longer dose of the precursor, or of a co-reactant with Al or Zn, was found to raise the deposit steeply, to several layers. All four functionals put every checked deposition from a halide, a carbonyl or RuO4 too far uphill, by about half of its enthalpy's mean size, so a lack of growth, or etching, may be false even where they agree. This model missed our pass mark against published processes (70% of each outcome right, and temperatures within 50 K, better than guessing their median and 75% in order). So did an earlier version, whose cases guided its changes. It ran at its own doses, on flat faces, and is fitted to no case, but wasn't built blind to any. Growth counted, self-limited or not, at any temperature that the paper tried, unless one foreign solid stayed favoured. The figures are rev-vdW-DF2's. Its new cases are too few for a pass. Of 6 processes that grew the metal, it grew it in 3, but all of those are just old cases with one more dose. In 6 that grew an oxide or a nitride, it grew no metal, but nothing else either. For 7 precursors, its temperatures of decomposition were a mean 219 K from the published ones (42% of the absolute temperature; +162 K with its sign), or 120 K (23%; +40 K) if their carbon can become graphite, against 85 K for guessing their median. Many of the published ones are only upper bounds, and one is disputed. On the old cases, which are no test of the changes, it grew the metal in 19 of the 24 that did (RPBE in 4, and rev-vdW-DF2 in 2 if every adsorbate crowds every other), and wrongly in 3 of the 11 that didn't. It was off by 78 K (16%; +58 K) in 18 lowest reported temperatures of growth, against 47 K for guessing, and by 267 K (50%; +255 K) in 8 of decomposition, or 126 K (24%; +37 K) with graphite, against 86 K. Temperatures outside 50 to 650 °C count as those ends, and without graphite 9 of the 15 precursors didn't decompose below 650 °C. Most of the processes that grew the metal burn the ligands of Ru, Rh or Ir, and none confirms the model's growth from a chloride, or of a silicide or an aluminide. The model also missed our pass mark on published processes for Co, Cu, Ni, Pt, W and four nitrides, with no silicide or aluminide among them. They were listed beforehand, but the model was then changed after runs on closely related cycles, and a few weren't calculated. In rev-vdW-DF2 it grew the metal in 13 of 15 that did (7 if every adsorbate crowds every other, and 4 in RPBE), though two of those were only a Cu precursor's own decomposition. The count stayed at 13 until more of nitrogen's steps were added, which made it 14, but that came after these results had been seen, so the gain is no test. It grew the metal in just 2 of 12 more that had been set aside as poorer tests. It grew a conducting nitride in 2 of 10 that did, and only from 450 °C. Of 28 that gave an oxide, another nitride or nothing, it wrongly grew the conductor in 11 (4 with that crowding), and nothing in 14. With O₂ or O₃ as the only co-reactant, all 12 processes of Co, Cu, Ni and W really gave oxides, but it gave the metal in 7. It was off by a mean 122 K (23% of the absolute temperature; +89 K with its sign) in 11 lowest reported temperatures of growth, most of all on the nitrides, against 79 K for guessing their median. In 11 temperatures of decomposition, many only bounds and none on Cu or Ni, it was off by 264 K (51%; +264 K), or 135 K (26%; +84 K) with graphite, against 66 K. Those figures count as 650 °C the 2 that didn't grow below that, and the 7 that didn't decompose (1 with graphite)."], "members": [{"member": "CH3OH", "note": "None up to 923 K in rev-vdW-DF2, r²SCAN+rVV10, optB88-vdW and RPBE. The cycles already deposit from 873 K in r²SCAN+rVV10 (solid C), and only the favouring of that solid keeps this from counting. How much of it would form wasn't calculated. The precursor's carbon has no sink in the model's main runs, so any that stays shuts the face, and limits the growth by assumption. A lack of deposition by the precursor alone, or a window's upper end, is therefore no sign that it's stable. In the other limit, if its carbon can also become graphite with no barrier, which may be too easy, the precursor alone first goes on depositing at 300 °C in rev-vdW-DF2. Only bare C atoms and chains become graphite, so any other fragments can jam the face, and delay that by over 100 K."}, {"member": "H2", "note": "None up to 923 K in rev-vdW-DF2, r²SCAN+rVV10, optB88-vdW and RPBE. The cycles already deposit from 923 K in rev-vdW-DF2 (solid C) and 673 K in r²SCAN+rVV10 (solid C), and only the favouring of that solid keeps this from counting. How much of it would form wasn't calculated. The precursor's carbon has no sink in the model's main runs, so any that stays shuts the face, and limits the growth by assumption. A lack of deposition by the precursor alone, or a window's upper end, is therefore no sign that it's stable. In the other limit, if its carbon can also become graphite with no barrier, which may be too easy, the precursor alone first goes on depositing at 300 °C in rev-vdW-DF2. Only bare C atoms and chains become graphite, so any other fragments can jam the face, and delay that by over 100 K."}, {"member": "H2O", "note": "None up to 923 K in RPBE. With shared crowding, none. At 350 °C rev-vdW-DF2 favours solid C after Ru(cymene)(chd), by 0.46 eV an atom; and RuO2 after H2O, by 0.14 eV an atom. The model keeps such atoms on top, for another dose to remove, so a real film may be less pure, or that solid. The precursor's carbon has no sink in the model's main runs, so any that stays shuts the face, and limits the growth by assumption. A lack of deposition by the precursor alone, or a window's upper end, is therefore no sign that it's stable. In the other limit, if its carbon can also become graphite with no barrier, which may be too easy, the precursor alone first goes on depositing at 300 °C in rev-vdW-DF2. Only bare C atoms and chains become graphite, so any other fragments can jam the face, and delay that by over 100 K.", "rev-vdW-DF2": 548.0, "r²SCAN+rVV10": 573.0, "optB88-vdW": 523.0}, {"member": "HCOOH", "note": "None up to 923 K in RPBE. With shared crowding, none. The cycles already deposit from 573 K in rev-vdW-DF2 (solid C), 623 K in r²SCAN+rVV10 (solid C) and 548 K in optB88-vdW (solid C), and only the favouring of that solid keeps this from counting. How much of it would form wasn't calculated. At 375 °C rev-vdW-DF2 favours solid C after Ru(cymene)(chd), by 0.47 eV an atom. The model keeps such atoms on top, for another dose to remove, so a real film may be less pure, or that solid. The precursor's carbon has no sink in the model's main runs, so any that stays shuts the face, and limits the growth by assumption. A lack of deposition by the precursor alone, or a window's upper end, is therefore no sign that it's stable. In the other limit, if its carbon can also become graphite with no barrier, which may be too easy, the precursor alone first goes on depositing at 300 °C in rev-vdW-DF2. Only bare C atoms and chains become graphite, so any other fragments can jam the face, and delay that by over 100 K.", "rev-vdW-DF2": 598.0, "r²SCAN+rVV10": 673.0, "optB88-vdW": 598.0}, {"member": "N2H4", "note": "None up to 923 K in RPBE. With shared crowding, 698 K. The cycles already deposit from 573 K in rev-vdW-DF2 (solid C), and only the favouring of that solid keeps this from counting. How much of it would form wasn't calculated. At 375 °C rev-vdW-DF2 favours solid C after Ru(cymene)(chd), by 0.47 eV an atom. The model keeps such atoms on top, for another dose to remove, so a real film may be less pure, or that solid. The precursor's carbon has no sink in the model's main runs, so any that stays shuts the face, and limits the growth by assumption. A lack of deposition by the precursor alone, or a window's upper end, is therefore no sign that it's stable. In the other limit, if its carbon can also become graphite with no barrier, which may be too easy, the precursor alone first goes on depositing at 300 °C in rev-vdW-DF2. Only bare C atoms and chains become graphite, so any other fragments can jam the face, and delay that by over 100 K.", "rev-vdW-DF2": 623.0, "r²SCAN+rVV10": 673.0, "optB88-vdW": 598.0}, {"member": "NH3", "note": "None up to 923 K in RPBE. The cycles already deposit from 623 K in rev-vdW-DF2 (solid C), 673 K in r²SCAN+rVV10 (solid C) and 623 K in optB88-vdW (solid C), and only the favouring of that solid keeps this from counting. How much of it would form wasn't calculated. At 400 °C rev-vdW-DF2 favours solid C after Ru(cymene)(chd), by 0.48 eV an atom. The model keeps such atoms on top, for another dose to remove, so a real film may be less pure, or that solid. The precursor's carbon has no sink in the model's main runs, so any that stays shuts the face, and limits the growth by assumption. A lack of deposition by the precursor alone, or a window's upper end, is therefore no sign that it's stable. In the other limit, if its carbon can also become graphite with no barrier, which may be too easy, the precursor alone first goes on depositing at 300 °C in rev-vdW-DF2. Only bare C atoms and chains become graphite, so any other fragments can jam the face, and delay that by over 100 K.", "rev-vdW-DF2": 673.0, "r²SCAN+rVV10": 698.0, "optB88-vdW": 673.0}, {"member": "O2", "note": "None up to 923 K in RPBE. With shared crowding, none. At 325 °C rev-vdW-DF2 favours solid C after Ru(cymene)(chd), by 0.46 eV an atom; and RuO2 after O2, by 0.66 eV an atom. The model keeps such atoms on top, for another dose to remove, so a real film may be less pure, or that solid. The precursor's carbon has no sink in the model's main runs, so any that stays shuts the face, and limits the growth by assumption. A lack of deposition by the precursor alone, or a window's upper end, is therefore no sign that it's stable. In the other limit, if its carbon can also become graphite with no barrier, which may be too easy, the precursor alone first goes on depositing at 300 °C in rev-vdW-DF2. Only bare C atoms and chains become graphite, so any other fragments can jam the face, and delay that by over 100 K. RuO3 leaves as fast as its vapour pressure in the model allows at 625 to 650 °C in r²SCAN+rVV10. That rate is an upper bound, and the pressure can be several powers of ten off, so any etching, onset or end of growth there is unsure. Up to 400 °C the film is etched as RuO4 in only some functionals (325 to 400 °C in RPBE), so that may be their error. Near or below the simulated amounts of O*, DFT's layers rebuild the face or react, so their saturation is unsure, and a real face may go on reacting.", "rev-vdW-DF2": 523.0, "r²SCAN+rVV10": 573.0, "optB88-vdW": 523.0}, {"member": "O2 and then H2", "note": "None up to 923 K in RPBE. With shared crowding, 673 K. At 250 °C rev-vdW-DF2 favours solid C after Ru(cymene)(chd), by 0.54 eV an atom; and RuO2 after O2, by 0.72 eV an atom. The model keeps such atoms on top, for another dose to remove, so a real film may be less pure, or that solid. The precursor's carbon has no sink in the model's main runs, so any that stays shuts the face, and limits the growth by assumption. A lack of deposition by the precursor alone, or a window's upper end, is therefore no sign that it's stable. In the other limit, if its carbon can also become graphite with no barrier, which may be too easy, the precursor alone first goes on depositing at 300 °C in rev-vdW-DF2. Only bare C atoms and chains become graphite, so any other fragments can jam the face, and delay that by over 100 K. RuO3 leaves as fast as its vapour pressure in the model allows at 625 to 650 °C in r²SCAN+rVV10. That rate is an upper bound, and the pressure can be several powers of ten off, so any etching, onset or end of growth there is unsure. At 225 °C in rev-vdW-DF2; 275 °C in r²SCAN+rVV10 the cycles don't settle, but swing, and their mean is given. Such swings need the model's uniform layer, and may not be real. Up to 400 °C the film is etched as RuO4 in only some functionals (325 to 400 °C in RPBE), so that may be their error. Near or below the simulated amounts of O*, DFT's layers rebuild the face or react, so their saturation is unsure, and a real face may go on reacting.", "rev-vdW-DF2": 348.0, "r²SCAN+rVV10": 373.0, "optB88-vdW": 373.0}, {"member": "O3", "note": "None up to 923 K in RPBE. With shared crowding, none. At 325 °C rev-vdW-DF2 favours solid C after Ru(cymene)(chd), by 0.46 eV an atom; and RuO2 after O3, by 0.69 eV an atom. The model keeps such atoms on top, for another dose to remove, so a real film may be less pure, or that solid. The precursor's carbon has no sink in the model's main runs, so any that stays shuts the face, and limits the growth by assumption. A lack of deposition by the precursor alone, or a window's upper end, is therefore no sign that it's stable. In the other limit, if its carbon can also become graphite with no barrier, which may be too easy, the precursor alone first goes on depositing at 300 °C in rev-vdW-DF2. Only bare C atoms and chains become graphite, so any other fragments can jam the face, and delay that by over 100 K. RuO3 leaves as fast as its vapour pressure in the model allows at 650 °C in r²SCAN+rVV10. That rate is an upper bound, and the pressure can be several powers of ten off, so any etching, onset or end of growth there is unsure. Up to 400 °C the film is etched as RuO4 in only some functionals (325 to 400 °C in RPBE), so that may be their error. Near or below the simulated amounts of O*, DFT's layers rebuild the face or react, so their saturation is unsure, and a real face may go on reacting.", "rev-vdW-DF2": 523.0, "r²SCAN+rVV10": 573.0, "optB88-vdW": 523.0}, {"member": "O3 and then H2", "note": "None up to 923 K in RPBE. With shared crowding, 673 K. At 250 °C rev-vdW-DF2 favours solid C after Ru(cymene)(chd), by 0.54 eV an atom; and RuO2 after O3, by 0.75 eV an atom. The model keeps such atoms on top, for another dose to remove, so a real film may be less pure, or that solid. The precursor's carbon has no sink in the model's main runs, so any that stays shuts the face, and limits the growth by assumption. A lack of deposition by the precursor alone, or a window's upper end, is therefore no sign that it's stable. In the other limit, if its carbon can also become graphite with no barrier, which may be too easy, the precursor alone first goes on depositing at 300 °C in rev-vdW-DF2. Only bare C atoms and chains become graphite, so any other fragments can jam the face, and delay that by over 100 K. RuO3 leaves as fast as its vapour pressure in the model allows at 650 °C in r²SCAN+rVV10. That rate is an upper bound, and the pressure can be several powers of ten off, so any etching, onset or end of growth there is unsure. At 225 °C in rev-vdW-DF2; 275 °C in r²SCAN+rVV10 the cycles don't settle, but swing, and their mean is given. Such swings need the model's uniform layer, and may not be real. Up to 400 °C the film is etched as RuO4 in only some functionals (325 to 400 °C in RPBE), so that may be their error. Near or below the simulated amounts of O*, DFT's layers rebuild the face or react, so their saturation is unsure, and a real face may go on reacting.", "rev-vdW-DF2": 348.0, "r²SCAN+rVV10": 373.0, "optB88-vdW": 373.0}], "agreement": {"margin": 25.0, "all methods": {"on_each_member's_sign": {"agree": 8, "disagree": 0}, "on_each_pair's_order": {"agree": 21, "disagree": 0, "too_close_to_tell": 7}}, "r²SCAN+rVV10 against rev-vdW-DF2": {"on_each_member's_sign": {"agree": 8, "disagree": 0}, "on_each_pair's_order": {"agree": 21, "disagree": 0, "too_close_to_tell": 7}, "mean_difference": 40.6, "mean_absolute_difference_as_percent_of_the_mean_size": 7.8, "mean_absolute_difference_in_changes_between_members_as_percent_of_their_mean_size": 14.7}, "optB88-vdW against rev-vdW-DF2": {"on_each_member's_sign": {"agree": 8, "disagree": 0}, "on_each_pair's_order": {"agree": 23, "disagree": 0, "too_close_to_tell": 5}, "mean_difference": 0.0, "mean_absolute_difference_as_percent_of_the_mean_size": 2.4, "mean_absolute_difference_in_changes_between_members_as_percent_of_their_mean_size": 15.4}}}, {"quantity": "the width of the film's window of self-limited growth up to 400 °C, in K (25 for each temperature in it)", "methods_and_checks": ["Our own mean-field simulations of thermal ALD on one face of the film, every 25 °C from 50 to 650 °C, with rate constants from plane-wave DFT: rev-vdW-DF2's structures and vibrations, and each functional's single points. Doses are 10 Pa of the precursor for 2 s and 100 Pa of each co-reactant for 10 s. optB88-vdW is close kin to rev-vdW-DF2, and RPBE has no dispersion, which can give a molecule a false barrier to landing. The model has only the film's own surface and buries free carbon only where a quantity says so, so it can miss the decomposition that ends a real window. It assumes that by-products never return, so that an uphill cycle can run, that a dose of Si or B limits itself, and that just one layer of a compound film can react in a cycle, and mixes freely. It also assumes that H and a co-reactant's own species don't crowd the precursor's, though in DFT's layers they do. Many windows rest on that, so a note gives rev-vdW-DF2's value with shared crowding where it differs. Each cycle has its own list of steps, whose choice can change a carbon-bearing precursor's growth hundreds of times, and decide whether there is any. A full layer can jam, since a step's products need their whole size in it, which can give a false lack of growth. Growth can be very sensitive to those sizes: making one residue 7% smaller cut one cycle's a hundredfold, and giving fragments that differ only in H their own sizes, in place of one, moved some onsets by over 200 K, in several functionals alike. Growth counts as the film's where it's near its composition, the precursor doesn't go on depositing with its residues, and no one foreign solid stays favoured, with over one atom a nm² of its foreign elements on the face, through all the doses (in unlimited growth, the precursor's) of the last cycle, or of most of the last ones where they swing. One usually is after some dose, so a real film may be impure. Growth doesn't count as self-limited where a longer dose of the precursor, or of a co-reactant with Al or Zn, was found to raise the deposit steeply, to several layers. All four functionals put every checked deposition from a halide, a carbonyl or RuO4 too far uphill, by about half of its enthalpy's mean size, so a lack of growth, or etching, may be false even where they agree. This model missed our pass mark against published processes (70% of each outcome right, and temperatures within 50 K, better than guessing their median and 75% in order). So did an earlier version, whose cases guided its changes. It ran at its own doses, on flat faces, and is fitted to no case, but wasn't built blind to any. Growth counted, self-limited or not, at any temperature that the paper tried, unless one foreign solid stayed favoured. The figures are rev-vdW-DF2's. Its new cases are too few for a pass. Of 6 processes that grew the metal, it grew it in 3, but all of those are just old cases with one more dose. In 6 that grew an oxide or a nitride, it grew no metal, but nothing else either. For 7 precursors, its temperatures of decomposition were a mean 219 K from the published ones (42% of the absolute temperature; +162 K with its sign), or 120 K (23%; +40 K) if their carbon can become graphite, against 85 K for guessing their median. Many of the published ones are only upper bounds, and one is disputed. On the old cases, which are no test of the changes, it grew the metal in 19 of the 24 that did (RPBE in 4, and rev-vdW-DF2 in 2 if every adsorbate crowds every other), and wrongly in 3 of the 11 that didn't. It was off by 78 K (16%; +58 K) in 18 lowest reported temperatures of growth, against 47 K for guessing, and by 267 K (50%; +255 K) in 8 of decomposition, or 126 K (24%; +37 K) with graphite, against 86 K. Temperatures outside 50 to 650 °C count as those ends, and without graphite 9 of the 15 precursors didn't decompose below 650 °C. Most of the processes that grew the metal burn the ligands of Ru, Rh or Ir, and none confirms the model's growth from a chloride, or of a silicide or an aluminide. The model also missed our pass mark on published processes for Co, Cu, Ni, Pt, W and four nitrides, with no silicide or aluminide among them. They were listed beforehand, but the model was then changed after runs on closely related cycles, and a few weren't calculated. In rev-vdW-DF2 it grew the metal in 13 of 15 that did (7 if every adsorbate crowds every other, and 4 in RPBE), though two of those were only a Cu precursor's own decomposition. The count stayed at 13 until more of nitrogen's steps were added, which made it 14, but that came after these results had been seen, so the gain is no test. It grew the metal in just 2 of 12 more that had been set aside as poorer tests. It grew a conducting nitride in 2 of 10 that did, and only from 450 °C. Of 28 that gave an oxide, another nitride or nothing, it wrongly grew the conductor in 11 (4 with that crowding), and nothing in 14. With O₂ or O₃ as the only co-reactant, all 12 processes of Co, Cu, Ni and W really gave oxides, but it gave the metal in 7. It was off by a mean 122 K (23% of the absolute temperature; +89 K with its sign) in 11 lowest reported temperatures of growth, most of all on the nitrides, against 79 K for guessing their median. In 11 temperatures of decomposition, many only bounds and none on Cu or Ni, it was off by 264 K (51%; +264 K), or 135 K (26%; +84 K) with graphite, against 66 K. Those figures count as 650 °C the 2 that didn't grow below that, and the 7 that didn't decompose (1 with graphite)."], "members": [{"member": "CH3OH", "note": "The precursor's carbon has no sink in the model's main runs, so any that stays shuts the face, and limits the growth by assumption. A lack of deposition by the precursor alone, or a window's upper end, is therefore no sign that it's stable. In the other limit, if its carbon can also become graphite with no barrier, which may be too easy, the precursor alone first goes on depositing at 300 °C in rev-vdW-DF2. Only bare C atoms and chains become graphite, so any other fragments can jam the face, and delay that by over 100 K.", "rev-vdW-DF2": 0.0, "r²SCAN+rVV10": 0.0, "optB88-vdW": 0.0, "RPBE": 0.0}, {"member": "H2", "note": "The precursor's carbon has no sink in the model's main runs, so any that stays shuts the face, and limits the growth by assumption. A lack of deposition by the precursor alone, or a window's upper end, is therefore no sign that it's stable. In the other limit, if its carbon can also become graphite with no barrier, which may be too easy, the precursor alone first goes on depositing at 300 °C in rev-vdW-DF2. Only bare C atoms and chains become graphite, so any other fragments can jam the face, and delay that by over 100 K.", "rev-vdW-DF2": 0.0, "r²SCAN+rVV10": 0.0, "optB88-vdW": 0.0, "RPBE": 0.0}, {"member": "H2O", "note": "With shared crowding, 0 K. The precursor's own deposition leaves 25 K of rev-vdW-DF2's window if its carbon can also become graphite with no barrier. At 350 °C rev-vdW-DF2 favours solid C after Ru(cymene)(chd), by 0.46 eV an atom; and RuO2 after H2O, by 0.14 eV an atom. The model keeps such atoms on top, for another dose to remove, so a real film may be less pure, or that solid. The precursor's carbon has no sink in the model's main runs, so any that stays shuts the face, and limits the growth by assumption. A lack of deposition by the precursor alone, or a window's upper end, is therefore no sign that it's stable. In the other limit, if its carbon can also become graphite with no barrier, which may be too easy, the precursor alone first goes on depositing at 300 °C in rev-vdW-DF2. Only bare C atoms and chains become graphite, so any other fragments can jam the face, and delay that by over 100 K.", "rev-vdW-DF2": 150.0, "r²SCAN+rVV10": 125.0, "optB88-vdW": 175.0, "RPBE": 0.0}, {"member": "HCOOH", "note": "With shared crowding, 0 K. The precursor's own deposition leaves 0 K of rev-vdW-DF2's window if its carbon can also become graphite with no barrier. At 375 °C rev-vdW-DF2 favours solid C after Ru(cymene)(chd), by 0.47 eV an atom. The model keeps such atoms on top, for another dose to remove, so a real film may be less pure, or that solid. The precursor's carbon has no sink in the model's main runs, so any that stays shuts the face, and limits the growth by assumption. A lack of deposition by the precursor alone, or a window's upper end, is therefore no sign that it's stable. In the other limit, if its carbon can also become graphite with no barrier, which may be too easy, the precursor alone first goes on depositing at 300 °C in rev-vdW-DF2. Only bare C atoms and chains become graphite, so any other fragments can jam the face, and delay that by over 100 K.", "rev-vdW-DF2": 100.0, "r²SCAN+rVV10": 25.0, "optB88-vdW": 100.0, "RPBE": 0.0}, {"member": "N2H4", "note": "With shared crowding, 0 K. The precursor's own deposition leaves 0 K of rev-vdW-DF2's window if its carbon can also become graphite with no barrier. At 375 °C rev-vdW-DF2 favours solid C after Ru(cymene)(chd), by 0.47 eV an atom. The model keeps such atoms on top, for another dose to remove, so a real film may be less pure, or that solid. The precursor's carbon has no sink in the model's main runs, so any that stays shuts the face, and limits the growth by assumption. A lack of deposition by the precursor alone, or a window's upper end, is therefore no sign that it's stable. In the other limit, if its carbon can also become graphite with no barrier, which may be too easy, the precursor alone first goes on depositing at 300 °C in rev-vdW-DF2. Only bare C atoms and chains become graphite, so any other fragments can jam the face, and delay that by over 100 K.", "rev-vdW-DF2": 75.0, "r²SCAN+rVV10": 25.0, "optB88-vdW": 100.0, "RPBE": 0.0}, {"member": "NH3", "note": "The precursor's own deposition leaves 0 K of rev-vdW-DF2's window if its carbon can also become graphite with no barrier. At 400 °C rev-vdW-DF2 favours solid C after Ru(cymene)(chd), by 0.48 eV an atom. The model keeps such atoms on top, for another dose to remove, so a real film may be less pure, or that solid. The precursor's carbon has no sink in the model's main runs, so any that stays shuts the face, and limits the growth by assumption. A lack of deposition by the precursor alone, or a window's upper end, is therefore no sign that it's stable. In the other limit, if its carbon can also become graphite with no barrier, which may be too easy, the precursor alone first goes on depositing at 300 °C in rev-vdW-DF2. Only bare C atoms and chains become graphite, so any other fragments can jam the face, and delay that by over 100 K.", "rev-vdW-DF2": 25.0, "r²SCAN+rVV10": 0.0, "optB88-vdW": 25.0, "RPBE": 0.0}, {"member": "O2", "note": "With shared crowding, 0 K. The precursor's own deposition leaves 50 K of rev-vdW-DF2's window if its carbon can also become graphite with no barrier. At 325 °C rev-vdW-DF2 favours solid C after Ru(cymene)(chd), by 0.46 eV an atom; and RuO2 after O2, by 0.66 eV an atom. The model keeps such atoms on top, for another dose to remove, so a real film may be less pure, or that solid. The precursor's carbon has no sink in the model's main runs, so any that stays shuts the face, and limits the growth by assumption. A lack of deposition by the precursor alone, or a window's upper end, is therefore no sign that it's stable. In the other limit, if its carbon can also become graphite with no barrier, which may be too easy, the precursor alone first goes on depositing at 300 °C in rev-vdW-DF2. Only bare C atoms and chains become graphite, so any other fragments can jam the face, and delay that by over 100 K. RuO3 leaves as fast as its vapour pressure in the model allows at 625 to 650 °C in r²SCAN+rVV10. That rate is an upper bound, and the pressure can be several powers of ten off, so any etching, onset or end of growth there is unsure. Up to 400 °C the film is etched as RuO4 in only some functionals (325 to 400 °C in RPBE), so that may be their error. Near or below the simulated amounts of O*, DFT's layers rebuild the face or react, so their saturation is unsure, and a real face may go on reacting.", "rev-vdW-DF2": 175.0, "r²SCAN+rVV10": 125.0, "optB88-vdW": 175.0, "RPBE": 0.0}, {"member": "O2 and then H2", "note": "With shared crowding, 25 K. The precursor's own deposition leaves 200 K of rev-vdW-DF2's window if its carbon can also become graphite with no barrier. At 250 °C rev-vdW-DF2 favours solid C after Ru(cymene)(chd), by 0.54 eV an atom; and RuO2 after O2, by 0.72 eV an atom. The model keeps such atoms on top, for another dose to remove, so a real film may be less pure, or that solid. The precursor's carbon has no sink in the model's main runs, so any that stays shuts the face, and limits the growth by assumption. A lack of deposition by the precursor alone, or a window's upper end, is therefore no sign that it's stable. In the other limit, if its carbon can also become graphite with no barrier, which may be too easy, the precursor alone first goes on depositing at 300 °C in rev-vdW-DF2. Only bare C atoms and chains become graphite, so any other fragments can jam the face, and delay that by over 100 K. RuO3 leaves as fast as its vapour pressure in the model allows at 625 to 650 °C in r²SCAN+rVV10. That rate is an upper bound, and the pressure can be several powers of ten off, so any etching, onset or end of growth there is unsure. At 225 °C in rev-vdW-DF2; 275 °C in r²SCAN+rVV10 the cycles don't settle, but swing, and their mean is given. Such swings need the model's uniform layer, and may not be real. Up to 400 °C the film is etched as RuO4 in only some functionals (325 to 400 °C in RPBE), so that may be their error. Near or below the simulated amounts of O*, DFT's layers rebuild the face or react, so their saturation is unsure, and a real face may go on reacting.", "rev-vdW-DF2": 325.0, "r²SCAN+rVV10": 225.0, "optB88-vdW": 300.0, "RPBE": 0.0}, {"member": "O3", "note": "With shared crowding, 0 K. The precursor's own deposition leaves 50 K of rev-vdW-DF2's window if its carbon can also become graphite with no barrier. At 325 °C rev-vdW-DF2 favours solid C after Ru(cymene)(chd), by 0.46 eV an atom; and RuO2 after O3, by 0.69 eV an atom. The model keeps such atoms on top, for another dose to remove, so a real film may be less pure, or that solid. The precursor's carbon has no sink in the model's main runs, so any that stays shuts the face, and limits the growth by assumption. A lack of deposition by the precursor alone, or a window's upper end, is therefore no sign that it's stable. In the other limit, if its carbon can also become graphite with no barrier, which may be too easy, the precursor alone first goes on depositing at 300 °C in rev-vdW-DF2. Only bare C atoms and chains become graphite, so any other fragments can jam the face, and delay that by over 100 K. RuO3 leaves as fast as its vapour pressure in the model allows at 650 °C in r²SCAN+rVV10. That rate is an upper bound, and the pressure can be several powers of ten off, so any etching, onset or end of growth there is unsure. Up to 400 °C the film is etched as RuO4 in only some functionals (325 to 400 °C in RPBE), so that may be their error. Near or below the simulated amounts of O*, DFT's layers rebuild the face or react, so their saturation is unsure, and a real face may go on reacting.", "rev-vdW-DF2": 175.0, "r²SCAN+rVV10": 125.0, "optB88-vdW": 175.0, "RPBE": 0.0}, {"member": "O3 and then H2", "note": "With shared crowding, 25 K. The precursor's own deposition leaves 200 K of rev-vdW-DF2's window if its carbon can also become graphite with no barrier. At 250 °C rev-vdW-DF2 favours solid C after Ru(cymene)(chd), by 0.54 eV an atom; and RuO2 after O3, by 0.75 eV an atom. The model keeps such atoms on top, for another dose to remove, so a real film may be less pure, or that solid. The precursor's carbon has no sink in the model's main runs, so any that stays shuts the face, and limits the growth by assumption. A lack of deposition by the precursor alone, or a window's upper end, is therefore no sign that it's stable. In the other limit, if its carbon can also become graphite with no barrier, which may be too easy, the precursor alone first goes on depositing at 300 °C in rev-vdW-DF2. Only bare C atoms and chains become graphite, so any other fragments can jam the face, and delay that by over 100 K. RuO3 leaves as fast as its vapour pressure in the model allows at 650 °C in r²SCAN+rVV10. That rate is an upper bound, and the pressure can be several powers of ten off, so any etching, onset or end of growth there is unsure. At 225 °C in rev-vdW-DF2; 275 °C in r²SCAN+rVV10 the cycles don't settle, but swing, and their mean is given. Such swings need the model's uniform layer, and may not be real. Up to 400 °C the film is etched as RuO4 in only some functionals (325 to 400 °C in RPBE), so that may be their error. Near or below the simulated amounts of O*, DFT's layers rebuild the face or react, so their saturation is unsure, and a real face may go on reacting.", "rev-vdW-DF2": 325.0, "r²SCAN+rVV10": 225.0, "optB88-vdW": 300.0, "RPBE": 0.0}], "agreement": {"margin": 25.0, "all methods but RPBE": {"on_each_member's_sign": {"agree": 5, "disagree": 0, "too_close_to_tell": 5}, "on_each_pair's_order": {"agree": 31, "disagree": 0, "too_close_to_tell": 14}}, "all methods": {"on_each_member's_sign": {"agree": 0, "disagree": 0, "too_close_to_tell": 10}, "on_each_pair's_order": {"agree": 0, "disagree": 0, "too_close_to_tell": 45}}, "r²SCAN+rVV10 against rev-vdW-DF2": {"on_each_member's_sign": {"agree": 5, "disagree": 0, "too_close_to_tell": 5}, "on_each_pair's_order": {"agree": 31, "disagree": 0, "too_close_to_tell": 14}, "mean_difference": -47.5, "mean_absolute_difference_as_percent_of_the_mean_size": 35.2, "mean_absolute_difference_in_changes_between_members_as_percent_of_their_mean_size": 30.6}, "optB88-vdW against rev-vdW-DF2": {"on_each_member's_sign": {"agree": 7, "disagree": 0, "too_close_to_tell": 3}, "on_each_pair's_order": {"agree": 37, "disagree": 0, "too_close_to_tell": 8}, "mean_difference": 0.0, "mean_absolute_difference_as_percent_of_the_mean_size": 7.4, "mean_absolute_difference_in_changes_between_members_as_percent_of_their_mean_size": 12.7}, "RPBE against rev-vdW-DF2": {"on_each_member's_sign": {"agree": 0, "disagree": 0, "too_close_to_tell": 10}, "on_each_pair's_order": {"agree": 0, "disagree": 0, "too_close_to_tell": 45}, "mean_difference": -135.0, "mean_absolute_difference_as_percent_of_the_mean_size": 100.0, "mean_absolute_difference_in_changes_between_members_as_percent_of_their_mean_size": 100.0}}}]}